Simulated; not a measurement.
{"series": "S in conducting nitrides, at vacancies", "what_changes": "the host", "about": "These values are gathered from the members' own records, and the series may have further members that aren't given here. A pair of members is compared in the methods that have both. The methods disagree on it if two put it in opposite orders, each by more than any stated margin, and it's otherwise too close to tell if one is within that margin. Signs are counted likewise. A percentage is null where the mean size is within the margin. Agreement between methods doesn't show that they're right.", "quantities": [{"quantity": "the static solution energy from the guest's element, with the removed atom going to its own pure element, in eV", "methods_and_checks": ["The guest's element is taken as S₂ gas, which is not its standard state. Calculated in VASP, in an ideal crystal, at r²SCAN's structures, which began from learned potentials' searches. The other methods are single points. We found no sound measurement for this sort of guest and host, so these values are unchecked."], "members": [{"member": "TiN (N site)", "note": "Its own record lists a doubt.", "r²SCAN": 2.75, "r²SCAN+rVV10": 2.75, "PBEsol": 2.5, "RPBE": 2.31}, {"member": "TiN (Ti site)", "note": "Its own record lists a doubt.", "r²SCAN": 7.68, "r²SCAN+rVV10": 7.63, "PBEsol": 7.54, "RPBE": 7.38}, {"member": "Ti₂N (N site)", "note": "This crystal has empty places, and in the lowest interstitial at least one of its atoms has left its own site, which may take a high barrier. The values assume that such an atom stays near, though it may go off altogether and leave the guest with a vacancy. By the quicker settings, the guest in the undisturbed crystal lies about 0.6 eV higher, and would have a higher solution energy, a stronger binding to vacancies and perhaps a lower barrier, by up to that much. Its own record lists a doubt.", "r²SCAN+rVV10": 1.81, "PBEsol": 1.67, "RPBE": 1.57}, {"member": "Ti₂N (Ti site)", "note": "This crystal has empty places, and in the lowest interstitial at least one of its atoms has left its own site, which may take a high barrier. The values assume that such an atom stays near, though it may go off altogether and leave the guest with a vacancy. By the quicker settings, the guest in the undisturbed crystal lies about 0.6 eV higher, and would have a higher solution energy, a stronger binding to vacancies and perhaps a lower barrier, by up to that much. Its own record lists a doubt.", "r²SCAN": 1.7, "r²SCAN+rVV10": 1.61, "PBEsol": 1.61, "RPBE": 1.85}, {"member": "ordered TiAlN₂ (Al site)", "note": "That vacancy isn't a plain one: when alone a host atom takes another element's site, and with the guest a host atom takes another element's site. Its own record lists a doubt.", "r²SCAN": 5.46, "r²SCAN+rVV10": 5.37, "PBEsol": 5.25, "RPBE": 5.1}, {"member": "ordered TiAlN₂ (N site)", "note": "Its own record lists a doubt.", "r²SCAN": 3.35, "r²SCAN+rVV10": 3.32, "PBEsol": 2.94, "RPBE": 2.77}, {"member": "ordered TiAlN₂ (Ti site)", "note": "That vacancy isn't a plain one: when alone a host atom takes another element's site, and with the guest a host atom takes another element's site. Its own record lists a doubt.", "r²SCAN": 6.41, "r²SCAN+rVV10": 6.36, "PBEsol": 6.41, "RPBE": 6.14}, {"member": "ZrN (N site)", "note": "In the lowest interstitial at least one of the host's atoms has left its own site, which may take a high barrier. The values assume that such an atom stays near, though it may go off altogether and leave the guest with a vacancy. By the quicker settings, the guest in the undisturbed crystal lies about 3.1 eV higher, and would have a higher solution energy, a stronger binding to vacancies and perhaps a lower barrier, by up to that much. Its own record lists a doubt.", "r²SCAN": 1.96, "r²SCAN+rVV10": 1.92, "PBEsol": 1.76, "RPBE": 1.69}, {"member": "ZrN (Zr site)", "note": "In the lowest interstitial at least one of the host's atoms has left its own site, which may take a high barrier. The values assume that such an atom stays near, though it may go off altogether and leave the guest with a vacancy. By the quicker settings, the guest in the undisturbed crystal lies about 3.1 eV higher, and would have a higher solution energy, a stronger binding to vacancies and perhaps a lower barrier, by up to that much. Its own record lists a doubt.", "r²SCAN": 5.23, "r²SCAN+rVV10": 5.2, "PBEsol": 5.52, "RPBE": 5.32}, {"member": "orthorhombic MoN (Mo site)", "note": "That vacancy isn't a plain one: with the guest a host atom leaves its site. Its own record lists a doubt.", "r²SCAN": 2.99, "r²SCAN+rVV10": 3.06, "PBEsol": 3.38, "RPBE": 2.99}, {"member": "orthorhombic MoN (N site)", "note": "Its own record lists a doubt.", "r²SCAN": 1.23, "r²SCAN+rVV10": 1.24, "PBEsol": 1.58, "RPBE": 1.25}, {"member": "HfN (Hf site)", "note": "In the lowest interstitial at least one of the host's atoms has left its own site, which may take a high barrier. The values assume that such an atom stays near, though it may go off altogether and leave the guest with a vacancy. By the quicker settings, the guest in the undisturbed crystal lies about 3.2 eV higher, and would have a higher solution energy, a stronger binding to vacancies and perhaps a lower barrier, by up to that much. Its own record lists a doubt.", "r²SCAN": 4.63, "r²SCAN+rVV10": 4.66, "PBEsol": 5.32, "RPBE": 4.67}, {"member": "HfN (N site)", "note": "In the lowest interstitial at least one of the host's atoms has left its own site, which may take a high barrier. The values assume that such an atom stays near, though it may go off altogether and leave the guest with a vacancy. By the quicker settings, the guest in the undisturbed crystal lies about 3.2 eV higher, and would have a higher solution energy, a stronger binding to vacancies and perhaps a lower barrier, by up to that much. Its own record lists a doubt.", "r²SCAN": 2.64, "r²SCAN+rVV10": 2.62, "PBEsol": 2.37, "RPBE": 2.28}, {"member": "Ta₂N (N site)", "note": "This crystal has empty places, and in the lowest interstitial at least one of its atoms has left its own site, which may take a high barrier. The values assume that such an atom stays near, though it may go off altogether and leave the guest with a vacancy. By the quicker settings, the guest in the undisturbed crystal lies about 0.4 eV higher, and would have a higher solution energy, a stronger binding to vacancies and perhaps a lower barrier, by up to that much. N has 2 kinds of site, and its lowest vacancy found is on the Wyckoff site 2d with or without the guest. Its own record lists a doubt.", "r²SCAN": 2.83, "r²SCAN+rVV10": 2.81, "PBEsol": 2.65, "RPBE": 2.55}, {"member": "Ta₂N (Ta site)", "note": "This crystal has empty places, and in the lowest interstitial at least one of its atoms has left its own site, which may take a high barrier. The values assume that such an atom stays near, though it may go off altogether and leave the guest with a vacancy. By the quicker settings, the guest in the undisturbed crystal lies about 0.4 eV higher, and would have a higher solution energy, a stronger binding to vacancies and perhaps a lower barrier, by up to that much. That vacancy isn't a plain one: with the guest a host atom leaves its site. Its own record lists a doubt.", "r²SCAN": 1.69, "r²SCAN+rVV10": 1.64, "PBEsol": 1.58, "RPBE": 1.85}, {"member": "Ta₄N₅ (N site)", "note": "This crystal has empty places, and in the lowest interstitial at least one of its atoms has left its own site, which may take a high barrier. By the quicker settings, the guest in the undisturbed crystal lies about 0.6 eV higher, and would have a higher solution energy, a stronger binding to vacancies and perhaps a lower barrier, by up to that much. N has 2 kinds of site, and its lowest vacancy found is on the Wyckoff site 8h alone, and on the site 2b with the guest, so the binding energy includes that move. Its own record lists a doubt.", "PBEsol": 2.27, "RPBE": 2.07}, {"member": "Ta₄N₅ (Ta site)", "note": "This crystal has empty places, and in the lowest interstitial at least one of its atoms has left its own site, which may take a high barrier. By the quicker settings, the guest in the undisturbed crystal lies about 0.6 eV higher, and would have a higher solution energy, a stronger binding to vacancies and perhaps a lower barrier, by up to that much. Its own record lists a doubt.", "r²SCAN": 4.87, "r²SCAN+rVV10": 4.85, "PBEsol": 5.3, "RPBE": 5.02}, {"member": "ε-TaN (N site)", "note": "Its own record lists a doubt.", "r²SCAN": 3.58, "r²SCAN+rVV10": 3.56, "PBEsol": 3.33, "RPBE": 3.19}, {"member": "ε-TaN (Ta site)", "note": "Ta has 2 kinds of site, and its lowest vacancy found is on the Wyckoff site 2d alone, and on the site 1a with the guest, so the binding energy includes that move. Its own record lists a doubt.", "r²SCAN": 4.9, "r²SCAN+rVV10": 4.76, "PBEsol": 4.16, "RPBE": 4.58}, {"member": "θ-TaN (N site)", "note": "Its own record lists a doubt.", "r²SCAN": 2.32, "r²SCAN+rVV10": 2.29, "PBEsol": 2.01, "RPBE": 1.99}, {"member": "θ-TaN (Ta site)", "note": "Its own record lists a doubt.", "r²SCAN": 5.87, "r²SCAN+rVV10": 5.74, "PBEsol": 5.08, "RPBE": 5.43}, {"member": "NbO-type WN (N site)", "note": "This crystal has empty places, and in the lowest interstitial at least one of its atoms has left its own site, which may take a high barrier. By the quicker settings, the guest in the undisturbed crystal lies about 0.4 eV higher, and would have a higher solution energy, a stronger binding to vacancies and perhaps a lower barrier, by up to that much. Its own record lists a doubt.", "r²SCAN": 1.95, "PBEsol": 1.76, "RPBE": 1.72}, {"member": "NbO-type WN (W site)", "note": "This crystal has empty places, and in the lowest interstitial at least one of its atoms has left its own site, which may take a high barrier. By the quicker settings, the guest in the undisturbed crystal lies about 0.4 eV higher, and would have a higher solution energy, a stronger binding to vacancies and perhaps a lower barrier, by up to that much. That vacancy isn't a plain one: with the guest a host atom leaves its site. Its own record lists a doubt.", "r²SCAN": 2.72, "r²SCAN+rVV10": 2.65, "PBEsol": 2.89, "RPBE": 2.94}]}, {"quantity": "the static binding energy of an interstitial guest to the vacancy, positive where they attract, in eV", "methods_and_checks": ["Calculated in VASP, in an ideal crystal, at r²SCAN's structures, which began from learned potentials' searches. The other methods are single points. We found no sound measurement for this sort of guest and host, so these values are unchecked."], "members": [{"member": "TiN (N site)", "note": "Its own record lists a doubt.", "r²SCAN": 7.04, "r²SCAN+rVV10": 7.17, "PBEsol": 6.79, "RPBE": 6.3}, {"member": "TiN (Ti site)", "note": "Its own record lists a doubt.", "r²SCAN+rVV10": 2.28, "PBEsol": 2.58, "RPBE": 1.92}, {"member": "Ti₂N (N site)", "note": "This crystal has empty places, and in the lowest interstitial at least one of its atoms has left its own site, which may take a high barrier. The values assume that such an atom stays near, though it may go off altogether and leave the guest with a vacancy. By the quicker settings, the guest in the undisturbed crystal lies about 0.6 eV higher, and would have a higher solution energy, a stronger binding to vacancies and perhaps a lower barrier, by up to that much. Its own record lists a doubt.", "r²SCAN+rVV10": 1.94, "PBEsol": 2.02, "RPBE": 1.88}, {"member": "Ti₂N (Ti site)", "note": "This crystal has empty places, and in the lowest interstitial at least one of its atoms has left its own site, which may take a high barrier. The values assume that such an atom stays near, though it may go off altogether and leave the guest with a vacancy. By the quicker settings, the guest in the undisturbed crystal lies about 0.6 eV higher, and would have a higher solution energy, a stronger binding to vacancies and perhaps a lower barrier, by up to that much. Its own record lists a doubt.", "r²SCAN": 1.37, "r²SCAN+rVV10": 1.44, "RPBE": 1.3}, {"member": "ordered TiAlN₂ (Al site)", "note": "That vacancy isn't a plain one: when alone a host atom takes another element's site, and with the guest a host atom takes another element's site. Its own record lists a doubt.", "r²SCAN+rVV10": 1.21, "RPBE": 0.99}, {"member": "ordered TiAlN₂ (N site)", "note": "Its own record lists a doubt.", "r²SCAN": 6.42, "r²SCAN+rVV10": 6.5, "PBEsol": 6.03, "RPBE": 5.67}, {"member": "ordered TiAlN₂ (Ti site)", "note": "That vacancy isn't a plain one: when alone a host atom takes another element's site, and with the guest a host atom takes another element's site. Its own record lists a doubt.", "r²SCAN+rVV10": 1.49, "PBEsol": 1.69, "RPBE": 1.25}, {"member": "ZrN (N site)", "note": "In the lowest interstitial at least one of the host's atoms has left its own site, which may take a high barrier. The values assume that such an atom stays near, though it may go off altogether and leave the guest with a vacancy. By the quicker settings, the guest in the undisturbed crystal lies about 3.1 eV higher, and would have a higher solution energy, a stronger binding to vacancies and perhaps a lower barrier, by up to that much. Its own record lists a doubt.", "r²SCAN": 5.97, "r²SCAN+rVV10": 6.09, "PBEsol": 6.28, "RPBE": 5.61}, {"member": "ZrN (Zr site)", "note": "In the lowest interstitial at least one of the host's atoms has left its own site, which may take a high barrier. The values assume that such an atom stays near, though it may go off altogether and leave the guest with a vacancy. By the quicker settings, the guest in the undisturbed crystal lies about 3.1 eV higher, and would have a higher solution energy, a stronger binding to vacancies and perhaps a lower barrier, by up to that much. Its own record lists a doubt.", "r²SCAN+rVV10": 2.0, "PBEsol": 2.55, "RPBE": 1.75}, {"member": "orthorhombic MoN (Mo site)", "note": "That vacancy isn't a plain one: with the guest a host atom leaves its site. Its own record lists a doubt.", "r²SCAN+rVV10": 1.47, "PBEsol": 1.38, "RPBE": 1.25}, {"member": "orthorhombic MoN (N site)", "note": "Its own record lists a doubt.", "r²SCAN": 4.33, "r²SCAN+rVV10": 4.45, "PBEsol": 4.12, "RPBE": 3.75}, {"member": "HfN (Hf site)", "note": "In the lowest interstitial at least one of the host's atoms has left its own site, which may take a high barrier. The values assume that such an atom stays near, though it may go off altogether and leave the guest with a vacancy. By the quicker settings, the guest in the undisturbed crystal lies about 3.2 eV higher, and would have a higher solution energy, a stronger binding to vacancies and perhaps a lower barrier, by up to that much. Its own record lists a doubt.", "r²SCAN+rVV10": 2.13, "PBEsol": 2.27, "RPBE": 1.7}, {"member": "HfN (N site)", "note": "In the lowest interstitial at least one of the host's atoms has left its own site, which may take a high barrier. The values assume that such an atom stays near, though it may go off altogether and leave the guest with a vacancy. By the quicker settings, the guest in the undisturbed crystal lies about 3.2 eV higher, and would have a higher solution energy, a stronger binding to vacancies and perhaps a lower barrier, by up to that much. Its own record lists a doubt.", "r²SCAN": 5.91, "r²SCAN+rVV10": 6.07, "PBEsol": 6.37, "RPBE": 5.49}, {"member": "Ta₂N (N site)", "note": "This crystal has empty places, and in the lowest interstitial at least one of its atoms has left its own site, which may take a high barrier. The values assume that such an atom stays near, though it may go off altogether and leave the guest with a vacancy. By the quicker settings, the guest in the undisturbed crystal lies about 0.4 eV higher, and would have a higher solution energy, a stronger binding to vacancies and perhaps a lower barrier, by up to that much. N has 2 kinds of site, and its lowest vacancy found is on the Wyckoff site 2d with or without the guest. Its own record lists a doubt.", "r²SCAN": 2.66, "r²SCAN+rVV10": 2.67, "PBEsol": 2.53, "RPBE": 2.48}, {"member": "Ta₂N (Ta site)", "note": "This crystal has empty places, and in the lowest interstitial at least one of its atoms has left its own site, which may take a high barrier. The values assume that such an atom stays near, though it may go off altogether and leave the guest with a vacancy. By the quicker settings, the guest in the undisturbed crystal lies about 0.4 eV higher, and would have a higher solution energy, a stronger binding to vacancies and perhaps a lower barrier, by up to that much. That vacancy isn't a plain one: with the guest a host atom leaves its site. Its own record lists a doubt.", "r²SCAN": 2.93, "r²SCAN+rVV10": 2.99, "PBEsol": 2.89, "RPBE": 2.8}, {"member": "Ta₄N₅ (N site)", "note": "This crystal has empty places, and in the lowest interstitial at least one of its atoms has left its own site, which may take a high barrier. By the quicker settings, the guest in the undisturbed crystal lies about 0.6 eV higher, and would have a higher solution energy, a stronger binding to vacancies and perhaps a lower barrier, by up to that much. N has 2 kinds of site, and its lowest vacancy found is on the Wyckoff site 8h alone, and on the site 2b with the guest, so the binding energy includes that move. Its own record lists a doubt.", "r²SCAN": 4.09, "r²SCAN+rVV10": 3.98, "PBEsol": 3.9, "RPBE": 3.94}, {"member": "Ta₄N₅ (Ta site)", "note": "This crystal has empty places, and in the lowest interstitial at least one of its atoms has left its own site, which may take a high barrier. By the quicker settings, the guest in the undisturbed crystal lies about 0.6 eV higher, and would have a higher solution energy, a stronger binding to vacancies and perhaps a lower barrier, by up to that much. Its own record lists a doubt.", "r²SCAN": 0.46, "r²SCAN+rVV10": 0.43, "PBEsol": 0.94, "RPBE": 0.71}, {"member": "ε-TaN (N site)", "note": "Its own record lists a doubt.", "r²SCAN": 4.0, "r²SCAN+rVV10": 4.03, "PBEsol": 3.82, "RPBE": 3.62}, {"member": "ε-TaN (Ta site)", "note": "Ta has 2 kinds of site, and its lowest vacancy found is on the Wyckoff site 2d alone, and on the site 1a with the guest, so the binding energy includes that move. Its own record lists a doubt.", "r²SCAN+rVV10": 2.31, "PBEsol": 2.64, "RPBE": 1.83}, {"member": "θ-TaN (N site)", "note": "Its own record lists a doubt.", "r²SCAN": 8.95, "r²SCAN+rVV10": 9.1, "PBEsol": 8.89, "RPBE": 8.21}, {"member": "θ-TaN (Ta site)", "note": "Its own record lists a doubt.", "r²SCAN": 3.94, "r²SCAN+rVV10": 4.18, "PBEsol": 4.49, "RPBE": 3.62}, {"member": "NbO-type WN (N site)", "note": "This crystal has empty places, and in the lowest interstitial at least one of its atoms has left its own site, which may take a high barrier. By the quicker settings, the guest in the undisturbed crystal lies about 0.4 eV higher, and would have a higher solution energy, a stronger binding to vacancies and perhaps a lower barrier, by up to that much. Its own record lists a doubt.", "r²SCAN": 3.32, "r²SCAN+rVV10": 3.37, "PBEsol": 3.49, "RPBE": 3.38}, {"member": "NbO-type WN (W site)", "note": "This crystal has empty places, and in the lowest interstitial at least one of its atoms has left its own site, which may take a high barrier. By the quicker settings, the guest in the undisturbed crystal lies about 0.4 eV higher, and would have a higher solution energy, a stronger binding to vacancies and perhaps a lower barrier, by up to that much. That vacancy isn't a plain one: with the guest a host atom leaves its site. Its own record lists a doubt.", "r²SCAN": 3.57, "r²SCAN+rVV10": 3.64, "PBEsol": 3.68, "RPBE": 3.43}]}]}